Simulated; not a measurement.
{"film": "amorphous In–Ga–Zn oxide (In:Ga:Zn = 2:3:1)", "defect": "one H in an oxygen vacancy", "series": "Single H atoms in oxygen vacancies in amorphous In–Ga–Zn oxide (In:Ga:Zn = 2:3:1), from site to site", "method": "Plane-wave PAW DFT in our DFT code, at the one k-point (¼, ¼, ¼) and at the film's own fixed lattice. r²SCAN found the structures, with the middle of a smooth cutoff at 330 eV in the searches and then at 540 eV. HSE06, DD-PBE0 and HISS are single points at those structures, at 510 eV. DD-PBE0 has 1/ε∞ = 0.282 of exact exchange, by the film's calculated ε∞, and HISS is a double range-separated hybrid. An even number of electrons was relaxed without spin, and then tested for a lower magnetic state in r²SCAN, but in the hybrids only at saddles with a narrow gap. \"HSE06, relaxed\" is no single point, but has each structure converged again in HSE06. At each charge DFT relaxed starting structures about the site, and for a full shell that stayed there a learned potential proposed more. The lowest form at the site was taken, which needn't be the lowest in the cell. Where hops were searched, it then settled, step by step, into any lower minimum that it reaches with its electrons kept, either over less than 0.2 eV or, if that minimum is no hop away, by a way no higher than its lowest hop. Values are for the settled form unless they say otherwise. Only forms with the H on metal were searched, and a hydroxyl beside trapped electrons may lie lower. Further electrons count as the defect's if a metal within 4.2 Å of the H has a good share of them, so their trap may be a new bond beside it. Some starts at −1 moved metals or an O by 1 to 3 Å to make room for one, and how fast such a form arises is unknown. The learned potential followed up only the first round of those starts, and only where that gave a new or lower form. A hop moves an O or H by over 1.5 Å to another site, or changes what an H is bonded to. It keeps any trapped electrons at every minimum and saddle on its way, and in r²SCAN has a barrier back of at least 0.15 eV. Its barrier is r²SCAN's highest saddle over the start, with no zero-point energy or correction for images. Where it has several, those within 0.1 eV of that one were tested too, and some lower ones, as where its prefactor is large. Its rate adds the waiting time over any of them that lengthens the wait by a quarter or more in some method. An untested one may still be the slowest. A rate is along that one way, and counts no time in any minimum but the start. A hop's end may fall further. A single hop may be undone, so these aren't the activation energies of diffusion. Climbing-image nudged elastic bands (NEBs) ran towards the likeliest neighbouring minima. A saddle was sought at each hump, and any that converged was relaxed down both sides, until saddles, or NEBs with no hump, joined the two ends, or a few rounds had run. The lowest hops found are given, with each sort of end in turn. Rates are from harmonic transition-state theory with quantum modes and no thermal expansion, times Skodje and Truhlar's tunnelling factor for a parabolic barrier. A prefactor is one saddle's rate divided by exp(−barrier/kT), so it includes the zero-point energy, which the barrier leaves out. Every method's rate has r²SCAN's prefactor, in which any other mode within 15 cm⁻¹ of zero counts as 15. The modes are the whole cell's, at the lower cutoff. Structures and charges are r²SCAN's. In, Ga and Zn count as bonded to O within 2.65, 2.35 and 2.5 Å, and to H within 2.45, 2.2 and 2.25. A bond to O is broken or made if it passes that by 0.15 Å on both sides. Coordinates are in Å from the O, the vacant site, the H or the middle of two H.", "film's_making": "The film is modelled by 8 cubic, periodic and stoichiometric cells of 174 atoms, with no surface and no hydrogen of their own. A learned potential cooled each from a melt, at 10 K/ps from 1,900 to 700 K, at no pressure. r²SCAN relaxed the cells to zero pressure, though a cube keeps a shear stress of about 1 GPa, and aged them: it put a vacancy (neutral, and +2) or a proton at each O, or a hydride beside each metal atom, relaxed, undid that and relaxed again, and kept any form that was over 0.04 eV lower with no O–O or metal–metal bond. A wider search can still find lower ones. A sputtered or ALD film isn't made so, and its structure may differ.", "known_errors": "At 34 sites r²SCAN's search was repeated with twice the effort and another seed. Of their 50 lowest barriers, 37 stayed within 0.05 eV. The rest moved by a median of 24%, and three several-fold, mostly as the defect began in another form. At the full cutoff and with opposite finite differences, 12 hops' r²SCAN prefactors moved by 0.08 of a decade (root mean square; 20%), but the harmonic approximation itself wasn't tested. Converged again in cells eight times as large, in r²SCAN at the lower cutoff, 61 barriers moved by 0.10 eV (root mean square; 12% of their mean), and most where the defect rearranges the film widely. Nine more had saddles whose filled level lay over r²SCAN's conduction edge or within 0.3 eV of it, and at least four of those ionised. Even with their electrons kept at the defect, the nine fell by 25% on average (17% in HSE06 at those structures), and two by over 75%. At the same structures, 31 r²SCAN barriers differed in VASP by 0.05 eV (root mean square; 6%). Against the RPA at the same structures, 36 barriers of defects with H were on average 12% lower in r²SCAN, and 7 to 8% in HSE06 and DD-PBE0, while HISS's scattered by 12%. For 24 of bare vacancies, the root mean square difference was 5% in HSE06 and DD-PBE0, 10% in r²SCAN and 14% in HISS.", "lab_check": "We found no measured barrier or rate that is known to be this defect's, so these values are unchecked. Models of films' anneals and transistors' drift that were built on like calculations have missed their tests against measurements.", "cell": {"atoms": "In24 Ga36 Zn12 O102", "side_Å": 13.13, "film's_density_g/cm³": 5.81}, "site": "cell 6, site 72 (InGa2), an O that was chosen at random, apart from its cell's others", "charges": [{"charge": "+1", "start": {"vacant_O_site_in_the_perfect_film": {"its_metals_(and_how_many_O_each_has)": "Ga at 1.84 Å (4 O), Ga at 1.85 Å (4 O), In at 2.16 Å (6 O)", "Bader_charge_e": -1.31, "electron's_potential_energy_over_the_mean_at_O_eV": -0.36}, "hydrogen_is": "H on metal", "hydrogen": [{"nearest_O_Å": 2.538, "its_metals": "Ga at 1.62 Å (3 O), In at 2.25 Å (5 O)", "Bader_charge_e": -0.47}]}, "search": "50 relaxations at neighbouring places, 43 NEBs and 53 saddles", "hops": [{"hop": "from H on metal to a hydroxyl", "saddles_on_the_way": 4, "H_moves_Å": [1.88], "film's_change": {"furthest_move": "Ga by 0.92 Å", "move_over_0.5_Å": "2 Ga and 4 O", "bonds_broken": "3 In–O and 2 Ga–O", "bonds_made": "2 In–O and 2 Ga–O"}, "saddle": {"its_unstable_mode_moves_most": "H", "hydrogen": [{"nearest_O_Å": 1.312, "next_O_Å": 2.77, "between_those_O_Å": 2.92, "nearest_O's_metals": "Ga at 1.90 Å (4 O), Ga at 2.00 Å (5 O), In at 2.26 Å (5 O)", "its_metals": "Ga at 1.93 Å (3 O)", "Bader_charge_e": 0.17}], "atoms_within_3.5_Å_of_the_moving_H_xyz": "H 0.00 0.00 0.00; O -0.14 0.99 -0.85; Ga -0.41 -1.66 0.90; Ga 0.28 -0.18 -2.29; O -2.72 -0.29 -0.42; In -2.29 1.68 -0.93; Ga 0.54 2.88 -0.76; O -1.20 -1.19 -2.53; O -1.71 -1.35 2.25; O 2.33 2.09 -0.64; Ga -2.29 -1.94 -1.20; O -1.42 -3.03 0.04; O 2.00 -0.52 -2.64; O 1.13 -2.65 1.86", "imaginary_wavenumber_cm⁻¹": 1346}, "end": {"hydrogen_is": "a hydroxyl", "hydrogen": [{"nearest_O_Å": 0.98, "next_O_Å": 2.74, "between_those_O_Å": 2.66, "nearest_O's_metals": "Ga at 1.98 Å (4 O), Ga at 2.05 Å (5 O), In at 2.30 Å (5 O)", "Bader_charge_e": 0.57}], "trapped_electrons": {"of_the_highest_filled_level": "Ga with 3 O has 27% (and gains 0.90 e), In with 5 O has 9% (and gains 0.26 e)", "closest_of_those_metals": "Ga–In at 2.93 Å, against 3.16 in the perfect film"}}, "end_over_the_start_eV": {"r²SCAN": 0.64, "HSE06": 0.55, "DD-PBE0": 0.59, "HISS": 0.69, "HSE06, relaxed": 0.55}, "barrier_eV": {"r²SCAN": 1.2, "HSE06": 1.25, "DD-PBE0": 1.31, "HISS": 1.54, "HSE06, relaxed": 1.26}, "barrier's_range_across_methods": {"eV": 0.34, "percent_of_their_mean": 26}, "zero-point_change_eV": -0.11, "rates": {"100 °C": {"prefactor_THz": 2600.0, "log10_of_the_rate_per_second": {"r²SCAN": -0.8, "HSE06": -1.4, "DD-PBE0": -2.3, "HISS": -5.4, "HSE06, relaxed": -1.6}, "range_in_decades": 4.6, "H's_rate_over_D's": 4.4}, "250 °C": {"prefactor_THz": 620.0, "log10_of_the_rate_per_second": {"r²SCAN": 3.2, "HSE06": 2.8, "DD-PBE0": 2.1, "HISS": 0.0, "HSE06, relaxed": 2.7}, "range_in_decades": 3.3, "H's_rate_over_D's": 2.3}, "400 °C": {"prefactor_THz": 370.0, "log10_of_the_rate_per_second": {"r²SCAN": 5.6, "HSE06": 5.2, "DD-PBE0": 4.7, "HISS": 3.0, "HSE06, relaxed": 5.2}, "range_in_decades": 2.5, "H's_rate_over_D's": 1.9}}}, {"hop": "H moves among the metals", "saddles_on_the_way": 4, "H_moves_Å": [3.17], "film's_change": {"furthest_move": "O by 0.93 Å", "move_over_0.5_Å": "6 O and 1 Ga", "bonds_broken": "3 In–O, 1 Ga–O and 1 Zn–O", "bonds_made": "1 In–O and 2 Ga–O"}, "saddle": {"its_unstable_mode_moves_most": "H", "hydrogen": [{"nearest_O_Å": 2.316, "its_metals": "In at 1.89 Å (4 O), Zn at 2.24 Å (4 O)", "Bader_charge_e": -0.41}], "atoms_within_3.5_Å_of_the_moving_H_xyz": "H 0.00 0.00 0.00; In 1.33 1.28 0.40; Zn 0.03 -1.10 1.95; O -0.15 1.05 2.06; Ga -1.87 0.80 1.34; O -2.79 0.31 -0.13; O 2.11 1.16 -1.50; O 2.86 -0.12 0.58; O -1.93 -0.93 2.25; O 0.62 -2.81 1.18", "imaginary_wavenumber_cm⁻¹": 308}, "end": {"hydrogen_is": "H on metal", "hydrogen": [{"nearest_O_Å": 2.558, "its_metals": "Zn at 1.57 Å (3 O), In at 1.99 Å (5 O)", "Bader_charge_e": -0.42}]}, "end_over_the_start_eV": {"r²SCAN": 0.79, "HSE06": 0.71, "DD-PBE0": 0.7, "HISS": 0.65, "HSE06, relaxed": 0.7}, "barrier_eV": {"r²SCAN": 1.4, "HSE06": 1.28, "DD-PBE0": 1.28, "HISS": 1.31, "HSE06, relaxed": 1.28}, "barrier's_range_across_methods": {"eV": 0.12, "percent_of_their_mean": 9}, "zero-point_change_eV": -0.03, "rates": {"100 °C": {"prefactor_THz": 150.0, "log10_of_the_rate_per_second": {"r²SCAN": -4.7, "HSE06": -3.1, "DD-PBE0": -3.1, "HISS": -3.5, "HSE06, relaxed": -3.1}, "range_in_decades": 1.6, "H's_rate_over_D's": 1.6}, "250 °C": {"prefactor_THz": 130.0, "log10_of_the_rate_per_second": {"r²SCAN": 0.6, "HSE06": 1.8, "DD-PBE0": 1.8, "HISS": 1.5, "HSE06, relaxed": 1.8}, "range_in_decades": 1.2, "H's_rate_over_D's": 1.4}, "400 °C": {"prefactor_THz": 130.0, "log10_of_the_rate_per_second": {"r²SCAN": 3.6, "HSE06": 4.5, "DD-PBE0": 4.5, "HISS": 4.3, "HSE06, relaxed": 4.5}, "range_in_decades": 0.9, "H's_rate_over_D's": 1.4}}}, {"hop": "from H on metal to a hydroxyl", "saddles_on_the_way": 2, "H_moves_Å": [2.89], "film's_change": {"furthest_move": "O by 0.81 Å", "move_over_0.5_Å": "4 O, 1 Ga and 1 In", "bonds_broken": "1 In–O and 1 Ga–O", "bonds_made": "1 In–O and 3 Ga–O"}, "saddle": {"its_unstable_mode_moves_most": "H", "hydrogen": [{"nearest_O_Å": 1.422, "next_O_Å": 2.5, "between_those_O_Å": 2.98, "nearest_O's_metals": "Ga at 1.89 Å (4 O), Ga at 2.09 Å (5 O), In at 2.14 Å (6 O)", "its_metals": "In at 1.91 Å (4 O)", "Bader_charge_e": 0.06}], "atoms_within_3.5_Å_of_the_moving_H_xyz": "H 0.00 0.00 0.00; O 0.09 0.85 -1.14; In 0.91 -0.41 1.63; O 1.87 -1.51 -0.71; Ga 0.66 2.40 -0.23; O 1.53 1.87 1.27; Ga -1.80 1.70 -1.39; In 1.28 -0.23 -2.55; O -2.45 -0.04 -1.59; O -1.10 2.86 -0.07; In 0.61 -3.05 0.04; O -1.25 -1.23 3.01", "imaginary_wavenumber_cm⁻¹": 1175}, "end": {"hydrogen_is": "a hydroxyl", "hydrogen": [{"nearest_O_Å": 0.983, "next_O_Å": 2.51, "between_those_O_Å": 2.92, "nearest_O's_metals": "Ga at 1.93 Å (4 O), In at 2.20 Å (6 O), Ga at 2.23 Å (5 O)", "Bader_charge_e": 0.54}], "trapped_electrons": {"of_the_highest_filled_level": "In with 5 O has 15% (and gains 0.49 e), In with 4 O has 15% (and gains 0.48 e)", "closest_of_those_metals": "In–In at 2.92 Å, against 3.23 in the perfect film"}}, "end_over_the_start_eV": {"r²SCAN": 0.96, "HSE06": 0.96, "DD-PBE0": 1.04, "HISS": 1.31, "HSE06, relaxed": 0.96}, "barrier_eV": {"r²SCAN": 1.63, "HSE06": 1.7, "DD-PBE0": 1.78, "HISS": 2.07, "HSE06, relaxed": 1.72}, "barrier's_range_across_methods": {"eV": 0.43, "percent_of_their_mean": 24}, "zero-point_change_eV": -0.1, "rates": {"100 °C": {"prefactor_THz": 1700.0, "log10_of_the_rate_per_second": {"r²SCAN": -6.8, "HSE06": -7.8, "DD-PBE0": -8.8, "HISS": -12.7, "HSE06, relaxed": -7.9}, "range_in_decades": 5.8, "H's_rate_over_D's": 3.3}, "250 °C": {"prefactor_THz": 590.0, "log10_of_the_rate_per_second": {"r²SCAN": -1.0, "HSE06": -1.6, "DD-PBE0": -2.4, "HISS": -5.1, "HSE06, relaxed": -1.8}, "range_in_decades": 4.2, "H's_rate_over_D's": 2.1}, "400 °C": {"prefactor_THz": 390.0, "log10_of_the_rate_per_second": {"r²SCAN": 2.4, "HSE06": 1.8, "DD-PBE0": 1.3, "HISS": -0.9, "HSE06, relaxed": 1.7}, "range_in_decades": 3.2, "H's_rate_over_D's": 1.8}}}]}], "note_on_the_runs": "A run of rough relaxations has up to four, with the time of all and the steps of the longest.", "run_times": ["rough r²SCAN relaxations of a search, in our DFT code, 17 runs (174 atoms): 474 to 1,607 s each on 4 vCPUs (AMD EPYC, Intel Xeon).", "rough r²SCAN bands, with their saddles and descents, in our DFT code, 17 runs (174 atoms): 215 to 3,383 s each on 8 vCPUs (AMD EPYC, Intel Xeon).", "rough r²SCAN bands, with their saddles and descents, in our DFT code, 26 runs (174 atoms): 246 to 6,637 s each on 4 vCPUs (AMD EPYC, Intel Xeon).", "r²SCAN saddle search and single point, in our DFT code, 3 runs (174 atoms): 211 to 299 s each on 8 vCPUs (AMD EPYC).", "single points in HSE06, DD-PBE0, HISS, with the search for lower states, in our DFT code, 6 runs (174 atoms): 43 to 68 s each on one H100.", "HSE06 saddle search and single point, in our DFT code, 3 runs (174 atoms): 31 to 38 s each on one H100.", "r²SCAN relaxation and single point, in our DFT code, 3 runs (174 atoms): 170 to 257 s each on 8 vCPUs (AMD EPYC, Intel Xeon).", "HSE06 relaxation and single point, in our DFT code, 3 runs (174 atoms): 25 to 39 s each on one H100.", "the whole cell's rough r²SCAN force constants, by finite differences, in our DFT code, 4 runs (174 atoms): 200 to 212 s each on one H100."]}